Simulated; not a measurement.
{"property": "local vibrational modes of a defect", "host": "zinc-blende GaAs", "formula": "GaAs", "defect": "Se on a site of As paired with an interstitial H", "symbol": "Se_As–H_i", "charge": "0", "space_group_of_the_host": "F-43m", "series": ["Local modes of an interstitial H paired with another defect, in zinc-blende GaAs", "Local modes of Se_As–H_i in zinc-blende GaAs, by charge", "Local modes of Se_As–H_i(0) across hosts"], "method": "Every value is calculated by DFT, and not measured, in the plane-wave PAW program VASP 6.6.1, and is in the meta-GGA r²SCAN unless it's under another method's name. The cell has 64 sites, on the lattice of r²SCAN in our DFT code, with a shifted 2×2×2 k-mesh, a cutoff of 500 eV and the PAW files As_GW, Ga_d_GW, H_GW and Se_GW. Each run began with a rough one in PBEsol. The form and spin that it starts from were the lowest at this charge in HSE06, in a search of many sites, shapes and spins in our DFT code, on an earlier build, in which this charge is stable for some Fermi levels. That leaves out states whose carrier spreads into the host's bands. Such a search misses a lower form in about 4% of cases. r²SCAN relaxed that start, and moved the light atom (H#1) by ±0.02 Å along three axes. The other force constants began as the perfect supercell's in r²SCAN, with guessed springs for new bonds. Those that a local mode needs were then calculated, by further moves along it, until at least 95% of it lay along calculated moves. That analysis is by our own code. To compare methods, r²SCAN, the screened hybrid HSE06 and the GGAs PBEsol and RPBE were each set to relax the defect in a cell of 64 sites with one k-point, and to move it there along the highest of those modes, up to three (only the highest of a degenerate set), allowing for a small change in their shape. All keep that one lattice. Each method's own would change its values. A stretch's anharmonic levels solve Schrödinger's equation on r²SCAN's curve along that mode alone. That leaves out its coupling to bends, rotation and the neighbours' own motion, which matters most for H between two atoms or in a strong hydrogen bond. There is no dispersion term, spin–orbit coupling, temperature or zero-point expansion of the lattice.", "lab_check": "For modes of H, r²SCAN passed a check against 43 measured lines, mostly stretches, in Si, Ge, III–V and II–VI compounds and oxides. Taking the anharmonic fundamental where one is given, it was 3.3% off on average and 12% at worst, and its changes between defects in one host were 15% off, with the right sign in all 61 that were over 3%. Ten of those stretches have only a harmonic value, which was 5% too high on average. With the same anharmonic shifts, HSE06 was about 4% off (mostly too high), PBEsol 6% (mostly too low) and RPBE 3%. Over both H and heavier atoms, 45 isotope shifts were 4.6% off. Most of the measured lines were read in abstracts, reviews and tables, and no mode in a gap of the host's bands was among them.", "known_error": "No larger cell was tried in this host. In silicon, a cell of this size with this k-mesh mostly gave wavenumbers up to 3% lower than one of 216 sites, and another structure for H beside Pt or Ag. Harder PAW files at 950 eV changed 115 defects' modes by 0.5% on average and 7% at most. Moving every atom changed three defects' by at most 0.2%. A mode near a band's edge can count as local in one cell and not in another, and one can be missed if it's weakly localised, above all in a gap, or if it lies mostly on a displaced neighbour. Under 1,000 cm⁻¹ HSE06's values, which come from its forces, are now and then rough. ", "definitions": "A local mode here lies outside the perfect crystal's phonon bands (over 1% above their top, or in a gap and 2.5% clear of them), and has at least 30% of its kinetic energy on the light atoms and their neighbours. The defect's other atoms may have modes of their own, which are given apart, and only where they were calculated and lie over 2% above the bands. The point group is that of the atoms within about 3 Å of the defect, to 0.05 Å. Modes that it makes degenerate are given as one, at their mean, since the cell's shape and its k-points can split them, and can lower the point group too. Wavenumbers are harmonic unless they're called anharmonic, and are for each element's commonest isotope. Whether a mode shows in infrared absorption or Raman scattering isn't calculated. A light atom's force constants and own wavenumbers are with every other atom held, along its three principal axes, and aren't lines of a spectrum. Its quartiles are those of the wavenumbers among which its kinetic energy along that axis is shared once all atoms move. Inside the host's bands these are rough, since they rest mostly on the perfect crystal's force constants, and are no sharp lines. A small v is a vacancy.", "structure_in_r²SCAN": {"shape": "One Se lies on a 4-fold site of As, with 3 Ga at 2.49 Å. One H lies between the sites, with 1 Ga at 1.61 Å. Those two atoms are 4.90 Å apart.", "point_group": "C3v", "atoms_Å": {"H#1": "0.000 0.000 0.000", "Ga#2": "0.929 -0.929 -0.928", "Se#3": "2.829 -2.830 -2.827"}, "largest_force_left_eV/Å": 0.01}, "electrons_in_r²SCAN": {"net_spin_μB": 0, "least_gap_within_one_spin_at_the_k_point_eV": 1.71, "energies_of_other_net_spins_above_it_unrelaxed_with_64_sites_and_one_k_point_eV": {"2 μB": 1.67}}, "top_of_the_host's_phonon_bands_in_r²SCAN": "285 cm⁻¹, from the force constants of a perfect cell of 216 sites. Those lack the long-range field of the longest longitudinal optical waves, which may lie higher, or in a gap. Without that field a gap among the optical bands can also close, and a mode in it then isn't listed.", "local_modes": [{"r²SCAN_wavenumber_cm⁻¹": 1718, "degeneracy": 1, "lies": "502% above the host's phonon bands", "motion": "It mainly stretches Ga#2–H#1.", "shares_of_its_kinetic_energy": {"H#1": 0.99}, "moves_for_a_longest_of_1": {"H#1": "-0.58 0.58 0.58"}, "changes_of_bonds_with_those_moves": {"H#1–Ga#2": 1.01}, "direction_of_H#1's_move": "0° from a ⟨111⟩ direction", "isotopes_in_r²SCAN": [{"change": "D in place of H at H#1", "wavenumber_cm⁻¹": 1222, "shift_cm⁻¹": -496.7, "ratio_of_H's_to_D's": 1.407}], "anharmonic_in_r²SCAN": {"fundamental_cm⁻¹": 1656, "change_from_the_harmonic_%": -3.6, "first_overtone_cm⁻¹": 3253, "fundamental_with_D_cm⁻¹": 1190, "ratio_of_H's_to_D's": 1.392, "change_in_Ga#2–H#1_in_Å_and_energy_in_eV": ["-0.358 1.243", "-0.179 0.229", "0.000 0.000", "0.179 0.134", "0.358 0.426", "0.536 0.776"], "notes": ["Of the terms that are left out, the neighbours' giving way to its mean pull would by itself lower it by roughly 1%."]}, "by_method_with_64_sites_and_one_k_point_cm⁻¹": {"r²SCAN": 1720, "HSE06": 1689, "PBEsol": 1597, "RPBE": 1607}, "methods'_range_as_%_of_their_mean": 7.4}, {"r²SCAN_wavenumber_cm⁻¹": 752, "degeneracy": 2, "split_in_this_cell_into_cm⁻¹": [753, 751], "lies": "164% above the host's phonon bands", "motion": "H#1 moves across its bond to Ga#2: a bend, or wag.", "shares_of_its_kinetic_energy": {"H#1": 0.99}, "isotopes_in_r²SCAN": [{"change": "D in place of H at H#1", "wavenumber_cm⁻¹": 535, "shift_cm⁻¹": -217.5, "ratio_of_H's_to_D's": 1.407}], "by_method_with_64_sites_and_one_k_point_cm⁻¹": {"r²SCAN": 716, "HSE06": 729, "PBEsol": 670, "RPBE": 692}, "methods'_range_as_%_of_their_mean": 8.4}], "light_atoms_in_r²SCAN": [{"atom": "H#1", "neighbours_Å": {"Ga#2": 1.609}, "principal_axes": [{"axis": "-0.58 0.58 0.58", "force_constant_eV/Å²": 10.8, "own_wavenumber_cm⁻¹": 1710, "quartiles_cm⁻¹": [1720, 1720, 1720]}, {"axis": "0.28 -0.53 0.80", "force_constant_eV/Å²": 2.09, "own_wavenumber_cm⁻¹": 750, "quartiles_cm⁻¹": [750, 750, 750]}, {"axis": "0.77 0.62 0.15", "force_constant_eV/Å²": 2.07, "own_wavenumber_cm⁻¹": 748, "quartiles_cm⁻¹": [750, 750, 750]}], "harmonic_zero_point_energy_saved_by_D_meV": 58}], "bonds_by_method_with_64_sites_and_one_k_point_Å": {"H#1–Ga#2": {"r²SCAN": 1.61, "HSE06": 1.618, "PBEsol": 1.635, "RPBE": 1.635}}, "host_crystal": {"primitive_cell_Å": ["2.8340 -2.8341 0.0000", "-2.8340 0.0000 -2.8340", "2.8340 2.8341 0.0000"], "supercell_matrices": {"64 sites": [[2, 4, 2], [2, 0, 2], [2, 0, -2]]}}, "run_times": ["r²SCAN relaxation, force constants and local modes, in VASP, in the small cell, on a 2×2×2 k-mesh (65 atoms): 2,738 s on 32 vCPUs (AMD EPYC).", "r²SCAN relaxation and displacements, in VASP, in the small cell (65 atoms): 1,089 s on 16 vCPUs (AMD EPYC).", "HSE06 relaxation and displacements, in VASP, in the small cell (65 atoms): 1,962 s on 32 vCPUs (Intel Xeon).", "PBEsol relaxation and displacements, in VASP, in the small cell (65 atoms): 591 s on 16 vCPUs (AMD EPYC).", "RPBE relaxation and displacements, in VASP, in the small cell (65 atoms): 329 s on 16 vCPUs (AMD EPYC).", "r²SCAN single point at another spin, in VASP, in the small cell (65 atoms): 101 s on 32 vCPUs (AMD EPYC)."]}